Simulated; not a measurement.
{"series": "Thermal ALD from Mo(C6H6)2 and SiH3Cl", "what_changes": "the film or its face", "about": "These values are gathered from the members' own records, and the series may have further members that aren't given here. A pair of members is compared in the methods that have both. The methods disagree on it if two put it in opposite orders, each by more than any stated margin, and it's otherwise too close to tell if one is within that margin. Signs are counted likewise. A percentage is null where the mean size is within the margin. Agreement between methods doesn't show that they're right.", "quantities": [{"quantity": "the lowest temperature at which one dose of the precursor by itself leaves a C atom a nm² in broken ligands, in K", "methods_and_checks": ["Our own mean-field simulations of thermal ALD on one face of the film, every 25 °C from 50 to 650 °C, with rate constants from plane-wave DFT: rev-vdW-DF2's structures and vibrations, and each functional's single points. Doses are 10 Pa of the precursor for 2 s and 100 Pa of each co-reactant for 10 s. optB88-vdW is close kin to rev-vdW-DF2, and RPBE has no dispersion, which can give a molecule a false barrier to landing. The model has only the film's own surface and buries free carbon only where a quantity says so, so it can miss the decomposition that ends a real window. It assumes that by-products never return, so that an uphill cycle can run, that a dose of Si or B limits itself, and that just one layer of a compound film can react in a cycle, and mixes freely. It also assumes that H and a co-reactant's own species don't crowd the precursor's, though in DFT's layers they do. Many windows rest on that, so a note gives rev-vdW-DF2's value with shared crowding where it differs. Each cycle has its own list of steps, whose choice can change a carbon-bearing precursor's growth hundreds of times, and decide whether there is any. A full layer can jam, since a step's products need their whole size in it, which can give a false lack of growth. Growth can be very sensitive to those sizes: making one residue 7% smaller cut one cycle's a hundredfold, and giving fragments that differ only in H their own sizes, in place of one, moved some onsets by over 200 K, in several functionals alike. Growth counts as the film's where it's near its composition, the precursor doesn't go on depositing with its residues, and no one foreign solid stays favoured, with over one atom a nm² of its foreign elements on the face, through all the doses (in unlimited growth, the precursor's) of the last cycle, or of most of the last ones where they swing. One usually is after some dose, so a real film may be impure. Growth doesn't count as self-limited where a longer dose of the precursor, or of a co-reactant with Al or Zn, was found to raise the deposit steeply, to several layers. All four functionals put every checked deposition from a halide, a carbonyl or RuO4 too far uphill, by about half of its enthalpy's mean size, so a lack of growth, or etching, may be false even where they agree. This model missed our pass mark against published processes (70% of each outcome right, and temperatures within 50 K, better than guessing their median and 75% in order). So did an earlier version, whose cases guided its changes. It ran at its own doses, on flat faces, and is fitted to no case, but wasn't built blind to any. Growth counted, self-limited or not, at any temperature that the paper tried, unless one foreign solid stayed favoured. The figures are rev-vdW-DF2's. Its new cases are too few for a pass. Of 6 processes that grew the metal, it grew it in 3, but all of those are just old cases with one more dose. In 6 that grew an oxide or a nitride, it grew no metal, but nothing else either. For 7 precursors, its temperatures of decomposition were a mean 219 K from the published ones (42% of the absolute temperature; +162 K with its sign), or 120 K (23%; +40 K) if their carbon can become graphite, against 85 K for guessing their median. Many of the published ones are only upper bounds, and one is disputed. On the old cases, which are no test of the changes, it grew the metal in 19 of the 24 that did (RPBE in 4, and rev-vdW-DF2 in 2 if every adsorbate crowds every other), and wrongly in 3 of the 11 that didn't. It was off by 78 K (16%; +58 K) in 18 lowest reported temperatures of growth, against 47 K for guessing, and by 267 K (50%; +255 K) in 8 of decomposition, or 126 K (24%; +37 K) with graphite, against 86 K. Temperatures outside 50 to 650 °C count as those ends, and without graphite 9 of the 15 precursors didn't decompose below 650 °C. Most of the processes that grew the metal burn the ligands of Ru, Rh or Ir, and none confirms the model's growth from a chloride, or of a silicide or an aluminide. The model also missed our pass mark on published processes for Co, Cu, Ni, Pt, W and four nitrides, with no silicide or aluminide among them. They were listed beforehand, but the model was then changed after runs on closely related cycles, and a few weren't calculated. In rev-vdW-DF2 it grew the metal in 13 of 15 that did (7 if every adsorbate crowds every other, and 4 in RPBE), though two of those were only a Cu precursor's own decomposition. The count stayed at 13 until more of nitrogen's steps were added, which made it 14, but that came after these results had been seen, so the gain is no test. It grew the metal in just 2 of 12 more that had been set aside as poorer tests. It grew a conducting nitride in 2 of 10 that did, and only from 450 °C. Of 28 that gave an oxide, another nitride or nothing, it wrongly grew the conductor in 11 (4 with that crowding), and nothing in 14. With O₂ or O₃ as the only co-reactant, all 12 processes of Co, Cu, Ni and W really gave oxides, but it gave the metal in 7. It was off by a mean 122 K (23% of the absolute temperature; +89 K with its sign) in 11 lowest reported temperatures of growth, most of all on the nitrides, against 79 K for guessing their median. In 11 temperatures of decomposition, many only bounds and none on Cu or Ni, it was off by 264 K (51%; +264 K), or 135 K (26%; +84 K) with graphite, against 66 K. Those figures count as 650 °C the 2 that didn't grow below that, and the 7 that didn't decompose (1 with graphite)."], "members": [{"member": "Mo₃Si(110)", "note": "None up to 923 K in RPBE. Perhaps lower in rev-vdW-DF2, r²SCAN+rVV10 and optB88-vdW. The precursor's carbon has no sink in the model's main runs, so any that stays shuts the face, and limits the growth by assumption. A lack of deposition by the precursor alone, or a window's upper end, is therefore no sign that it's stable. In the other limit, if its carbon can also become graphite with no barrier, which may be too easy, the precursor alone first goes on depositing at 300 °C in rev-vdW-DF2. Only bare C atoms and chains become graphite, so any other fragments can jam the face, and delay that by over 100 K.", "rev-vdW-DF2": 323.0, "r²SCAN+rVV10": 323.0, "optB88-vdW": 323.0}, {"member": "Mo₅Si₃(110)", "note": "None up to 923 K in RPBE. Perhaps lower in rev-vdW-DF2, r²SCAN+rVV10 and optB88-vdW. The precursor's carbon has no sink in the model's main runs, so any that stays shuts the face, and limits the growth by assumption. A lack of deposition by the precursor alone, or a window's upper end, is therefore no sign that it's stable. In the other limit, if its carbon can also become graphite with no barrier, which may be too easy, the precursor alone first goes on depositing at 500 °C in rev-vdW-DF2. Only bare C atoms and chains become graphite, so any other fragments can jam the face, and delay that by over 100 K.", "rev-vdW-DF2": 323.0, "r²SCAN+rVV10": 323.0, "optB88-vdW": 323.0}, {"member": "hexagonal MoSi₂(10-11)", "note": "None up to 923 K in RPBE. The precursor's carbon has no sink in the model's main runs, so any that stays shuts the face, and limits the growth by assumption. A lack of deposition by the precursor alone, or a window's upper end, is therefore no sign that it's stable. In the other limit, if its carbon can also become graphite with no barrier, which may be too easy, the precursor alone first goes on depositing at 525 °C in rev-vdW-DF2. Only bare C atoms and chains become graphite, so any other fragments can jam the face, and delay that by over 100 K.", "rev-vdW-DF2": 373.0, "r²SCAN+rVV10": 423.0, "optB88-vdW": 598.0}, {"member": "tetragonal MoSi₂(110)", "note": "None up to 923 K in RPBE. Perhaps lower in rev-vdW-DF2, r²SCAN+rVV10 and optB88-vdW. The precursor's carbon has no sink in the model's main runs, so any that stays shuts the face, and limits the growth by assumption. A lack of deposition by the precursor alone, or a window's upper end, is therefore no sign that it's stable. In the other limit, if its carbon can also become graphite with no barrier, which may be too easy, the precursor alone first goes on depositing at 475 °C in rev-vdW-DF2. Only bare C atoms and chains become graphite, so any other fragments can jam the face, and delay that by over 100 K.", "rev-vdW-DF2": 323.0, "r²SCAN+rVV10": 323.0, "optB88-vdW": 323.0}, {"member": "tetragonal MoSi₂(112)", "note": "None up to 923 K in RPBE. Perhaps lower in rev-vdW-DF2, r²SCAN+rVV10 and optB88-vdW. Any metal from the precursor by itself grows at this compound face's rates, though it would soon cover the face, so such growth may be false. The precursor's carbon has no sink in the model's main runs, so any that stays shuts the face, and limits the growth by assumption. A lack of deposition by the precursor alone, or a window's upper end, is therefore no sign that it's stable. In the other limit, if its carbon can also become graphite with no barrier, which may be too easy, the precursor alone still stops up to 650 °C in rev-vdW-DF2. Other residues, or fragments that don't reach bare C, can still shut the face, so that is no sign of stability either.", "rev-vdW-DF2": 323.0, "r²SCAN+rVV10": 323.0, "optB88-vdW": 323.0}], "agreement": {"margin": 25.0, "all methods": {"on_each_member's_sign": {"agree": 5, "disagree": 0}, "on_each_pair's_order": {"agree": 4, "disagree": 0, "too_close_to_tell": 6}}, "r²SCAN+rVV10 against rev-vdW-DF2": {"on_each_member's_sign": {"agree": 5, "disagree": 0}, "on_each_pair's_order": {"agree": 4, "disagree": 0, "too_close_to_tell": 6}, "mean_difference": 10.0, "mean_absolute_difference_as_percent_of_the_mean_size": 3.0, "mean_absolute_difference_in_changes_between_members_as_percent_of_their_mean_size": null}, "optB88-vdW against rev-vdW-DF2": {"on_each_member's_sign": {"agree": 5, "disagree": 0}, "on_each_pair's_order": {"agree": 4, "disagree": 0, "too_close_to_tell": 6}, "mean_difference": 45.0, "mean_absolute_difference_as_percent_of_the_mean_size": 13.5, "mean_absolute_difference_in_changes_between_members_as_percent_of_their_mean_size": null}}}, {"quantity": "the lowest temperature at which the precursor by itself goes on depositing if its carbon can also become graphite with no barrier, in K", "methods_and_checks": ["Our own mean-field simulations of thermal ALD on one face of the film, every 25 °C from 50 to 650 °C, with rate constants from plane-wave DFT: rev-vdW-DF2's structures and vibrations, and each functional's single points. Doses are 10 Pa of the precursor for 2 s and 100 Pa of each co-reactant for 10 s. optB88-vdW is close kin to rev-vdW-DF2, and RPBE has no dispersion, which can give a molecule a false barrier to landing. The model has only the film's own surface and buries free carbon only where a quantity says so, so it can miss the decomposition that ends a real window. It assumes that by-products never return, so that an uphill cycle can run, that a dose of Si or B limits itself, and that just one layer of a compound film can react in a cycle, and mixes freely. It also assumes that H and a co-reactant's own species don't crowd the precursor's, though in DFT's layers they do. Many windows rest on that, so a note gives rev-vdW-DF2's value with shared crowding where it differs. Each cycle has its own list of steps, whose choice can change a carbon-bearing precursor's growth hundreds of times, and decide whether there is any. A full layer can jam, since a step's products need their whole size in it, which can give a false lack of growth. Growth can be very sensitive to those sizes: making one residue 7% smaller cut one cycle's a hundredfold, and giving fragments that differ only in H their own sizes, in place of one, moved some onsets by over 200 K, in several functionals alike. Growth counts as the film's where it's near its composition, the precursor doesn't go on depositing with its residues, and no one foreign solid stays favoured, with over one atom a nm² of its foreign elements on the face, through all the doses (in unlimited growth, the precursor's) of the last cycle, or of most of the last ones where they swing. One usually is after some dose, so a real film may be impure. Growth doesn't count as self-limited where a longer dose of the precursor, or of a co-reactant with Al or Zn, was found to raise the deposit steeply, to several layers. All four functionals put every checked deposition from a halide, a carbonyl or RuO4 too far uphill, by about half of its enthalpy's mean size, so a lack of growth, or etching, may be false even where they agree. This model missed our pass mark against published processes (70% of each outcome right, and temperatures within 50 K, better than guessing their median and 75% in order). So did an earlier version, whose cases guided its changes. It ran at its own doses, on flat faces, and is fitted to no case, but wasn't built blind to any. Growth counted, self-limited or not, at any temperature that the paper tried, unless one foreign solid stayed favoured. The figures are rev-vdW-DF2's. Its new cases are too few for a pass. Of 6 processes that grew the metal, it grew it in 3, but all of those are just old cases with one more dose. In 6 that grew an oxide or a nitride, it grew no metal, but nothing else either. For 7 precursors, its temperatures of decomposition were a mean 219 K from the published ones (42% of the absolute temperature; +162 K with its sign), or 120 K (23%; +40 K) if their carbon can become graphite, against 85 K for guessing their median. Many of the published ones are only upper bounds, and one is disputed. On the old cases, which are no test of the changes, it grew the metal in 19 of the 24 that did (RPBE in 4, and rev-vdW-DF2 in 2 if every adsorbate crowds every other), and wrongly in 3 of the 11 that didn't. It was off by 78 K (16%; +58 K) in 18 lowest reported temperatures of growth, against 47 K for guessing, and by 267 K (50%; +255 K) in 8 of decomposition, or 126 K (24%; +37 K) with graphite, against 86 K. Temperatures outside 50 to 650 °C count as those ends, and without graphite 9 of the 15 precursors didn't decompose below 650 °C. Most of the processes that grew the metal burn the ligands of Ru, Rh or Ir, and none confirms the model's growth from a chloride, or of a silicide or an aluminide. The model also missed our pass mark on published processes for Co, Cu, Ni, Pt, W and four nitrides, with no silicide or aluminide among them. They were listed beforehand, but the model was then changed after runs on closely related cycles, and a few weren't calculated. In rev-vdW-DF2 it grew the metal in 13 of 15 that did (7 if every adsorbate crowds every other, and 4 in RPBE), though two of those were only a Cu precursor's own decomposition. The count stayed at 13 until more of nitrogen's steps were added, which made it 14, but that came after these results had been seen, so the gain is no test. It grew the metal in just 2 of 12 more that had been set aside as poorer tests. It grew a conducting nitride in 2 of 10 that did, and only from 450 °C. Of 28 that gave an oxide, another nitride or nothing, it wrongly grew the conductor in 11 (4 with that crowding), and nothing in 14. With O₂ or O₃ as the only co-reactant, all 12 processes of Co, Cu, Ni and W really gave oxides, but it gave the metal in 7. It was off by a mean 122 K (23% of the absolute temperature; +89 K with its sign) in 11 lowest reported temperatures of growth, most of all on the nitrides, against 79 K for guessing their median. In 11 temperatures of decomposition, many only bounds and none on Cu or Ni, it was off by 264 K (51%; +264 K), or 135 K (26%; +84 K) with graphite, against 66 K. Those figures count as 650 °C the 2 that didn't grow below that, and the 7 that didn't decompose (1 with graphite)."], "members": [{"member": "Mo₃Si(110)", "note": "No temperature can be given in RPBE. The precursor's carbon has no sink in the model's main runs, so any that stays shuts the face, and limits the growth by assumption. A lack of deposition by the precursor alone, or a window's upper end, is therefore no sign that it's stable. In the other limit, if its carbon can also become graphite with no barrier, which may be too easy, the precursor alone first goes on depositing at 300 °C in rev-vdW-DF2. Only bare C atoms and chains become graphite, so any other fragments can jam the face, and delay that by over 100 K.", "rev-vdW-DF2": 573.0, "r²SCAN+rVV10": 598.0, "optB88-vdW": 598.0}, {"member": "Mo₅Si₃(110)", "note": "No temperature can be given in RPBE. The precursor's carbon has no sink in the model's main runs, so any that stays shuts the face, and limits the growth by assumption. A lack of deposition by the precursor alone, or a window's upper end, is therefore no sign that it's stable. In the other limit, if its carbon can also become graphite with no barrier, which may be too easy, the precursor alone first goes on depositing at 500 °C in rev-vdW-DF2. Only bare C atoms and chains become graphite, so any other fragments can jam the face, and delay that by over 100 K.", "rev-vdW-DF2": 773.0, "r²SCAN+rVV10": 823.0, "optB88-vdW": 773.0}, {"member": "hexagonal MoSi₂(10-11)", "note": "No temperature can be given in RPBE. The precursor's carbon has no sink in the model's main runs, so any that stays shuts the face, and limits the growth by assumption. A lack of deposition by the precursor alone, or a window's upper end, is therefore no sign that it's stable. In the other limit, if its carbon can also become graphite with no barrier, which may be too easy, the precursor alone first goes on depositing at 525 °C in rev-vdW-DF2. Only bare C atoms and chains become graphite, so any other fragments can jam the face, and delay that by over 100 K.", "rev-vdW-DF2": 798.0, "r²SCAN+rVV10": 848.0, "optB88-vdW": 823.0}, {"member": "tetragonal MoSi₂(110)", "note": "No temperature can be given in RPBE. With shared crowding, 723 K. The precursor's carbon has no sink in the model's main runs, so any that stays shuts the face, and limits the growth by assumption. A lack of deposition by the precursor alone, or a window's upper end, is therefore no sign that it's stable. In the other limit, if its carbon can also become graphite with no barrier, which may be too easy, the precursor alone first goes on depositing at 475 °C in rev-vdW-DF2. Only bare C atoms and chains become graphite, so any other fragments can jam the face, and delay that by over 100 K.", "rev-vdW-DF2": 748.0, "r²SCAN+rVV10": 823.0, "optB88-vdW": 748.0}, {"member": "tetragonal MoSi₂(112)", "note": "No temperature can be given in rev-vdW-DF2, r²SCAN+rVV10 and RPBE. With shared crowding, 923 K. Any metal from the precursor by itself grows at this compound face's rates, though it would soon cover the face, so such growth may be false. The precursor's carbon has no sink in the model's main runs, so any that stays shuts the face, and limits the growth by assumption. A lack of deposition by the precursor alone, or a window's upper end, is therefore no sign that it's stable. In the other limit, if its carbon can also become graphite with no barrier, which may be too easy, the precursor alone still stops up to 650 °C in rev-vdW-DF2. Other residues, or fragments that don't reach bare C, can still shut the face, so that is no sign of stability either.", "optB88-vdW": 923.0}], "agreement": {"margin": 25.0, "all methods": {"on_each_member's_sign": {"agree": 4, "disagree": 0}, "on_each_pair's_order": {"agree": 3, "disagree": 0, "too_close_to_tell": 3}}, "rev-vdW-DF2 against optB88-vdW": {"on_each_member's_sign": {"agree": 4, "disagree": 0}, "on_each_pair's_order": {"agree": 4, "disagree": 0, "too_close_to_tell": 2}, "mean_difference": -12.5, "mean_absolute_difference_as_percent_of_the_mean_size": 1.7, "mean_absolute_difference_in_changes_between_members_as_percent_of_their_mean_size": 14.3}, "r²SCAN+rVV10 against optB88-vdW": {"on_each_member's_sign": {"agree": 4, "disagree": 0}, "on_each_pair's_order": {"agree": 3, "disagree": 0, "too_close_to_tell": 3}, "mean_difference": 37.5, "mean_absolute_difference_as_percent_of_the_mean_size": 5.1, "mean_absolute_difference_in_changes_between_members_as_percent_of_their_mean_size": 35.7}}}, {"quantity": "the width of the film's window of self-limited growth up to 400 °C, in K (25 for each temperature in it)", "methods_and_checks": ["Our own mean-field simulations of thermal ALD on one face of the film, every 25 °C from 50 to 650 °C, with rate constants from plane-wave DFT: rev-vdW-DF2's structures and vibrations, and each functional's single points. Doses are 10 Pa of the precursor for 2 s and 100 Pa of each co-reactant for 10 s. optB88-vdW is close kin to rev-vdW-DF2, and RPBE has no dispersion, which can give a molecule a false barrier to landing. The model has only the film's own surface and buries free carbon only where a quantity says so, so it can miss the decomposition that ends a real window. It assumes that by-products never return, so that an uphill cycle can run, that a dose of Si or B limits itself, and that just one layer of a compound film can react in a cycle, and mixes freely. It also assumes that H and a co-reactant's own species don't crowd the precursor's, though in DFT's layers they do. Many windows rest on that, so a note gives rev-vdW-DF2's value with shared crowding where it differs. Each cycle has its own list of steps, whose choice can change a carbon-bearing precursor's growth hundreds of times, and decide whether there is any. A full layer can jam, since a step's products need their whole size in it, which can give a false lack of growth. Growth can be very sensitive to those sizes: making one residue 7% smaller cut one cycle's a hundredfold, and giving fragments that differ only in H their own sizes, in place of one, moved some onsets by over 200 K, in several functionals alike. Growth counts as the film's where it's near its composition, the precursor doesn't go on depositing with its residues, and no one foreign solid stays favoured, with over one atom a nm² of its foreign elements on the face, through all the doses (in unlimited growth, the precursor's) of the last cycle, or of most of the last ones where they swing. One usually is after some dose, so a real film may be impure. Growth doesn't count as self-limited where a longer dose of the precursor, or of a co-reactant with Al or Zn, was found to raise the deposit steeply, to several layers. All four functionals put every checked deposition from a halide, a carbonyl or RuO4 too far uphill, by about half of its enthalpy's mean size, so a lack of growth, or etching, may be false even where they agree. This model missed our pass mark against published processes (70% of each outcome right, and temperatures within 50 K, better than guessing their median and 75% in order). So did an earlier version, whose cases guided its changes. It ran at its own doses, on flat faces, and is fitted to no case, but wasn't built blind to any. Growth counted, self-limited or not, at any temperature that the paper tried, unless one foreign solid stayed favoured. The figures are rev-vdW-DF2's. Its new cases are too few for a pass. Of 6 processes that grew the metal, it grew it in 3, but all of those are just old cases with one more dose. In 6 that grew an oxide or a nitride, it grew no metal, but nothing else either. For 7 precursors, its temperatures of decomposition were a mean 219 K from the published ones (42% of the absolute temperature; +162 K with its sign), or 120 K (23%; +40 K) if their carbon can become graphite, against 85 K for guessing their median. Many of the published ones are only upper bounds, and one is disputed. On the old cases, which are no test of the changes, it grew the metal in 19 of the 24 that did (RPBE in 4, and rev-vdW-DF2 in 2 if every adsorbate crowds every other), and wrongly in 3 of the 11 that didn't. It was off by 78 K (16%; +58 K) in 18 lowest reported temperatures of growth, against 47 K for guessing, and by 267 K (50%; +255 K) in 8 of decomposition, or 126 K (24%; +37 K) with graphite, against 86 K. Temperatures outside 50 to 650 °C count as those ends, and without graphite 9 of the 15 precursors didn't decompose below 650 °C. Most of the processes that grew the metal burn the ligands of Ru, Rh or Ir, and none confirms the model's growth from a chloride, or of a silicide or an aluminide. The model also missed our pass mark on published processes for Co, Cu, Ni, Pt, W and four nitrides, with no silicide or aluminide among them. They were listed beforehand, but the model was then changed after runs on closely related cycles, and a few weren't calculated. In rev-vdW-DF2 it grew the metal in 13 of 15 that did (7 if every adsorbate crowds every other, and 4 in RPBE), though two of those were only a Cu precursor's own decomposition. The count stayed at 13 until more of nitrogen's steps were added, which made it 14, but that came after these results had been seen, so the gain is no test. It grew the metal in just 2 of 12 more that had been set aside as poorer tests. It grew a conducting nitride in 2 of 10 that did, and only from 450 °C. Of 28 that gave an oxide, another nitride or nothing, it wrongly grew the conductor in 11 (4 with that crowding), and nothing in 14. With O₂ or O₃ as the only co-reactant, all 12 processes of Co, Cu, Ni and W really gave oxides, but it gave the metal in 7. It was off by a mean 122 K (23% of the absolute temperature; +89 K with its sign) in 11 lowest reported temperatures of growth, most of all on the nitrides, against 79 K for guessing their median. In 11 temperatures of decomposition, many only bounds and none on Cu or Ni, it was off by 264 K (51%; +264 K), or 135 K (26%; +84 K) with graphite, against 66 K. Those figures count as 650 °C the 2 that didn't grow below that, and the 7 that didn't decompose (1 with graphite)."], "members": [{"member": "Mo₃Si(110)", "note": "The precursor's carbon has no sink in the model's main runs, so any that stays shuts the face, and limits the growth by assumption. A lack of deposition by the precursor alone, or a window's upper end, is therefore no sign that it's stable. In the other limit, if its carbon can also become graphite with no barrier, which may be too easy, the precursor alone first goes on depositing at 300 °C in rev-vdW-DF2. Only bare C atoms and chains become graphite, so any other fragments can jam the face, and delay that by over 100 K. ", "rev-vdW-DF2": 0.0, "r²SCAN+rVV10": 0.0, "optB88-vdW": 0.0, "RPBE": 0.0}, {"member": "Mo₅Si₃(110)", "note": "The precursor's carbon has no sink in the model's main runs, so any that stays shuts the face, and limits the growth by assumption. A lack of deposition by the precursor alone, or a window's upper end, is therefore no sign that it's stable. In the other limit, if its carbon can also become graphite with no barrier, which may be too easy, the precursor alone first goes on depositing at 500 °C in rev-vdW-DF2. Only bare C atoms and chains become graphite, so any other fragments can jam the face, and delay that by over 100 K. ", "rev-vdW-DF2": 0.0, "r²SCAN+rVV10": 0.0, "optB88-vdW": 0.0, "RPBE": 0.0}, {"member": "hexagonal MoSi₂(10-11)", "note": "The precursor's carbon has no sink in the model's main runs, so any that stays shuts the face, and limits the growth by assumption. A lack of deposition by the precursor alone, or a window's upper end, is therefore no sign that it's stable. In the other limit, if its carbon can also become graphite with no barrier, which may be too easy, the precursor alone first goes on depositing at 525 °C in rev-vdW-DF2. Only bare C atoms and chains become graphite, so any other fragments can jam the face, and delay that by over 100 K. ", "rev-vdW-DF2": 0.0, "r²SCAN+rVV10": 0.0, "optB88-vdW": 0.0, "RPBE": 0.0}, {"member": "tetragonal MoSi₂(110)", "note": "The precursor's carbon has no sink in the model's main runs, so any that stays shuts the face, and limits the growth by assumption. A lack of deposition by the precursor alone, or a window's upper end, is therefore no sign that it's stable. In the other limit, if its carbon can also become graphite with no barrier, which may be too easy, the precursor alone first goes on depositing at 475 °C in rev-vdW-DF2. Only bare C atoms and chains become graphite, so any other fragments can jam the face, and delay that by over 100 K. ", "rev-vdW-DF2": 0.0, "r²SCAN+rVV10": 0.0, "optB88-vdW": 0.0, "RPBE": 0.0}, {"member": "tetragonal MoSi₂(112)", "note": "With shared crowding, 0 K. At 400 °C rev-vdW-DF2 favours solid SiC after Mo(C6H6)2, by 0.67 eV an atom. The model keeps such atoms on top, for another dose to remove, so a real film may be less pure, or that solid. Any metal from the precursor by itself grows at this compound face's rates, though it would soon cover the face, so such growth may be false. The precursor's carbon has no sink in the model's main runs, so any that stays shuts the face, and limits the growth by assumption. A lack of deposition by the precursor alone, or a window's upper end, is therefore no sign that it's stable. In the other limit, if its carbon can also become graphite with no barrier, which may be too easy, the precursor alone still stops up to 650 °C in rev-vdW-DF2. Other residues, or fragments that don't reach bare C, can still shut the face, so that is no sign of stability either. Near or below the simulated amounts of Si*, DFT's layers rebuild the face or react, so their saturation is unsure, and a real face may go on reacting.", "rev-vdW-DF2": 50.0, "r²SCAN+rVV10": 0.0, "optB88-vdW": 50.0, "RPBE": 0.0}], "agreement": {"margin": 25.0, "all methods but RPBE": {"on_each_member's_sign": {"agree": 0, "disagree": 0, "too_close_to_tell": 5}, "on_each_pair's_order": {"agree": 0, "disagree": 0, "too_close_to_tell": 10}}, "all methods": {"on_each_member's_sign": {"agree": 0, "disagree": 0, "too_close_to_tell": 5}, "on_each_pair's_order": {"agree": 0, "disagree": 0, "too_close_to_tell": 10}}, "r²SCAN+rVV10 against rev-vdW-DF2": {"on_each_member's_sign": {"agree": 0, "disagree": 0, "too_close_to_tell": 5}, "on_each_pair's_order": {"agree": 0, "disagree": 0, "too_close_to_tell": 10}, "mean_difference": -10.0, "mean_absolute_difference_as_percent_of_the_mean_size": null, "mean_absolute_difference_in_changes_between_members_as_percent_of_their_mean_size": null}, "optB88-vdW against rev-vdW-DF2": {"on_each_member's_sign": {"agree": 1, "disagree": 0, "too_close_to_tell": 4}, "on_each_pair's_order": {"agree": 4, "disagree": 0, "too_close_to_tell": 6}, "mean_difference": 0.0, "mean_absolute_difference_as_percent_of_the_mean_size": null, "mean_absolute_difference_in_changes_between_members_as_percent_of_their_mean_size": null}, "RPBE against rev-vdW-DF2": {"on_each_member's_sign": {"agree": 0, "disagree": 0, "too_close_to_tell": 5}, "on_each_pair's_order": {"agree": 0, "disagree": 0, "too_close_to_tell": 10}, "mean_difference": -10.0, "mean_absolute_difference_as_percent_of_the_mean_size": null, "mean_absolute_difference_in_changes_between_members_as_percent_of_their_mean_size": null}}}]}